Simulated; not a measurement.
{"formula": "LaScTe3", "space_group": "Pnma", "property": "Bader charges", "method": {"name": "r²SCAN+rVV10, with Bader's analysis of the density", "program": "our DFT code", "known_error": "In our tests on over 100 crystals, our DFT code's and VASP's mean charges of an element differed by 0.01 e in the median, and by about 0.3 e at most, in perchlorates, where our DFT code's match a calculation with all the electrons."}, "notes": ["A Bader charge is not an oxidation state: in a salt it's usually smaller, and in an alloy it also counts how the atoms share the space.", "Our own script averages the atoms' charges, and gives any maximum of the density on a bond between two like atoms of a non-metal or metalloid to those atoms.", "The values leave out spin–orbit coupling.", "The remaining notes are on the crystal's structure and ground state.", "Without spin–orbit coupling, a narrow gap in r²SCAN+rVV10 of a compound of Sb, Te, Hg or Tl can be too wide as well as too narrow.", "With spin–orbit coupling a gap in r²SCAN+rVV10 is usually too narrow, so it needn't be nearer the real one than the gap without."], "caution": "The crystal's structure or ground state is in some doubt; see the notes after the results.", "values": {"mean_charges_e": {"La": 1.74, "Sc": 1.69, "Te": -1.14}, "mean_basin_volumes_Å3": {"La": 23.3, "Sc": 11.7, "Te": 40.9}}, "structure": {"cell": {"a": 8.122, "b": 10.736, "c": 7.233}, "sites": [["La", "4c", 0.1159, 0.25, 0.4497], ["Sc", "4a", 0, 0, 0], ["Te", "4c", 0.4699, 0.25, 0.6372], ["Te", "8d", 0.1805, 0.5607, 0.6647]], "relaxed_in": "r²SCAN+rVV10", "starting_structure": "a guess, made by putting other elements into another crystal's structure, and relaxing or resizing it with learned potentials"}, "ground_state": {"method": "r²SCAN+rVV10", "program": "our DFT code", "energy_above_hull_meV_per_atom": 2, "magnetic_order": "none"}, "notes_on_the_results": {"notes": ["The remaining notes are on the crystal's structure and ground state.", "Learned potentials relaxed some other structures of this formula and put them higher, and DFT didn't calculate them, so one may still be lower.", "The ground state's band edges weren't searched for again with spin–orbit coupling, so its gap with that may be too wide."]}, "run_times": {"this_property": ["Our DFT code, r²SCAN+rVV10 single point with Bader charges (20 atoms, 72 k-points): 23 s on 16 vCPUs (AMD EPYC)."]}}